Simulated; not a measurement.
{"formula": "LaPt3Al5", "space_group": "Pnma", "property": "Bader charges", "method": {"name": "r²SCAN, with Bader's analysis of the density", "program": "our DFT code", "known_error": "In our tests on over 100 crystals, our DFT code's and VASP's mean charges of an element differed by 0.01 e in the median, and by about 0.3 e at most, in perchlorates, where our DFT code's match a calculation with all the electrons."}, "notes": ["Sites are numbered by element in the order of the structure's list, and are given only where an element's atoms differ by 0.05 e or more.", "A Bader charge is not an oxidation state: in a salt it's usually smaller, and in an alloy it also counts how the atoms share the space.", "Our own script averages the atoms' charges, and gives any maximum of the density on a bond between two like atoms of a non-metal or metalloid to those atoms.", "Electrons between the atoms, as in an electride, count as an atom's unless the density has a maximum there.", "The values leave out spin–orbit coupling."], "values": {"mean_charges_e": {"La": 1.59, "Pt": -3.59, "Al": 1.84}, "charges_of_unlike_sites_e": {"Pt1": -3.83, "Pt2": -3.43, "Pt3": -3.51, "Al1": 1.95, "Al2": 1.84, "Al3": 1.79, "Al4": 1.75, "Al5": 1.85}, "mean_basin_volumes_Å3": {"La": 21.1, "Pt": 33.8, "Al": 7.2}}, "structure": {"cell": {"a": 20.695, "b": 4.162, "c": 7.359}, "sites": [["La", "4c", 0.1399, 0.25, 0.1156], ["Pt", "4c", 0.2367, 0.25, 0.6121], ["Pt", "4c", 0.4158, 0.25, 0.9227], ["Pt", "4c", 0.4287, 0.25, 0.3356], ["Al", "4c", 0.0172, 0.25, 0.3884], ["Al", "4c", 0.1165, 0.25, 0.6443], ["Al", "4c", 0.2908, 0.25, 0.9216], ["Al", "4c", 0.2998, 0.25, 0.3062], ["Al", "4c", 0.4926, 0.25, 0.6319]], "relaxed_in": "r²SCAN", "starting_structure": "a guess, made by putting other elements into another crystal's structure, and relaxing or resizing it with learned potentials"}, "ground_state": {"method": "r²SCAN", "program": "our DFT code", "energy_above_hull_meV_per_atom": 0, "magnetic_order": "none"}, "run_times": {"this_property": ["Our DFT code, r²SCAN single point with Bader charges (36 atoms, 144 k-points): 64 s on 16 vCPUs (AMD EPYC)."]}}